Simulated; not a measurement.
{"material": "Cmcm ZrSi(010) on P4₂/mnm PbO₂(100)", "family": "metals on semiconductors and insulators", "design": {"substrate": "PbO2", "film": "ZrSi", "fit": 1}, "method": "Our DFT code. r²SCAN+rVV10 with PAW at 480 eV and a dipole correction, on two stoichiometric slabs that meet at one interface, in vacuum. A metal's slab is about 12 Å thick, and another's about 18 to 22 Å, or less in the densest crystals. The learned potential PET-MAD, with D3, thins the strained film, relaxes each slab's far face, and searches the placings of a few stored endings. It moves a magnetic metal, and some other magnets, only as a whole, and those thin as a usual metal does. For up to three pairs of endings, DFT then relaxes up to 6 Å on each side of the interface, with the rest of the film rigid, and the same atoms of each slab alone. The values are those of the pair with the highest work of separation less the cost of its two cuts, which is the potential's less what the bare slabs gain in DFT. Band edges are the unstrained bulk crystals' in HSE06, plus spin–orbit shifts from r²SCAN in VASP where an element is as heavy as Cu (in a magnet, only with Se, Br, Te or I). They are lined up by the atoms' potentials in each slab's middle, and followed to the interface along any field there. Where a metal's carriers enter r²SCAN's own bands, they are read just behind the relaxed atoms. The crystals were relaxed once beforehand in VASP's r²SCAN+rVV10, and PET-MAD ranked their faces.", "check_against_measurements": {"summary": "The barriers were compared with published measurements on 249 pairs, whatever face was measured and with a pair's two barriers related by its measured gap, and were 0.45 eV off for electrons and 0.53 for holes (root mean square), with the largest misses on wide gaps. Their differences between two substrates under one metal beat predicting none, though for electrons only narrowly without the gaps of over 5 eV, but those between two metals on one substrate didn't: they were 0.44 eV off against 0.38, though 70% of those measured at 0.2 eV or more had the right sign. The works were compared with those of 62 pairs, mostly from liquid drops on ceramics or glass and then raised by 28% (the median by which the solid metals' calculated surface energies exceed their liquids' measured surface tensions), and were 0.76 J/m² too high on average, most of all on nitrides, SiC and diamond, and their differences were worse than predicting none (1.04 against 0.54 J/m²). The dipole is unchecked. Where two metals' barriers were calculated to differ by 0.65 eV or more, the measured difference was typically a third of that, so a ranking of metals is the calculation's, and may not hold in real contacts. The 25 electron barriers that were calculated at 0.6 eV or less, with 1.5 eV or more for holes, were 0.5 eV too low on average. About a fifth of the library was added after this comparison: most of its magnets, ordered alloys and semimetals, every crystal of over 24 atoms, and those with Pr, Nd or a noble gas. Eleven electron barriers with those metals, seven of them Cr's, were then 0.77 eV off, or 0.43 without Cr on BN, which was 2.2 eV too low. Three more were stopped unfinished.", "properties": {"electron barrier": {"bar": "missed, with an error in a change of substrate of 0.63 eV, against a bar of 0.40 and 1.31 for predicting no change", "least_change_taken_as_resolved": "0.65 eV"}, "hole barrier": {"bar": "missed, with an error in a change of substrate of 0.80 eV, against a bar of 0.40 and 1.71 for predicting no change", "least_change_taken_as_resolved": "0.8 eV"}}, "failed": {"a barrier's change between two metals on one substrate": "an error of 0.44 eV, against a bar of 0.40 and 0.38 for predicting no change", "work of separation": "an error in a change of 1.04 J/m², against a bar of 0.45 and 0.54 for predicting no change"}}, "known_limit": "Against measurements of liquid metals on crystals with a gap, this method's works of separation did worse than predicting no change. They are those of ideal, clean faces, and can be many times the measured ones, above all on diamond, SiC and nitrides.", "no_result": "PbO₂ has no gap in HSE06 with spin–orbit coupling.", "run_times": ["structure search with the learned potential PET-MAD and D3 (207 atoms): 568 s on 16 vCPUs (AMD EPYC).", "r²SCAN+rVV10 potentials and edges of a bulk crystal in our DFT code (6 atoms): 19 s on 16 vCPUs (Intel Xeon).", "HSE06 band edges of a bulk crystal in our DFT code (6 atoms): 9 s on 16 vCPUs (AMD EPYC)."]}